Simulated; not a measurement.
{"title": "Ordered monolayers of R–COOH (R = octyl) on bare α-Al₂O₃(0001)", "method": "Plane-wave PAW DFT in VASP 6.6.1, at 0 K with no vibrations. rev-vdW-DF2 relaxed the structures, and r²SCAN+rVV10, optB88-vdW and BEEF-vdW are single points on those. The three vdW-DFs use VASP's recommended PAW datasets at 500 eV, and r²SCAN+rVV10 harder ones at 600 eV. The single points have real-space projectors, a dipole correction and on a metal a finer mesh of k-points than the relaxations. Smearing is Gaussian, of 0.15 eV on a metal and otherwise 0.03, and energies are extrapolated to none. At each density, rigid molecules with extended chains were packed from random starts, the learned potential PET-MAD-S with D3 relaxed and varied the best of those, and DFT relaxed the lowest few. The free molecule is the lowest of up to four conformers, with its chain extended. A second search on the potential began from the lowest arrangements of the heads and their protons that it had found with ethyl tails. Where a layer seemed to lie too high it had a further start, which was built from a like layer with another tail or on a like face, or came from a longer search on the potential.", "known_errors": "This kind of calculation missed our marks against measured monolayers, each of which was compared at its measured density, or else at the one with the lowest energy per molecule. For 33 layers the change of work function was off by 0.5 to 0.6 eV (69 to 87%, by the functional), mostly too negative, which is about as poor as guessing one value. Only 8 of those were measured from a clean face, and there rev-vdW-DF2 was off by 0.4 eV (56%). The tilts of 22 were off by 23° (109%), mostly too large. The thicknesses of 13 were off by 18%, and the densities of 18 by 19%, both mostly too small. The energies are unchecked. A second, harder search of 55 random layers found a packing over 0.1 eV lower for 3 of them, by up to 0.3 eV (16%). It moved their changes of work function, which depend strongly on the packing, by about 0.14 eV (12%) on average, and by up to 1.6 eV. Finer k-points moved 16 layers' energies by at most 0.02 eV (0.3% on average). The layer is a perfect crystal with at most three molecules in its cell, on a flat face. So small a cell can space the heads unevenly, which overstates a layer's crowding. A real layer has disordered chains, domains and pinholes, and may rebuild the face, as thiolates do on Cu, Ag and Au by binding adatoms. The search started from the stated form of the head, with acidic protons free to move, so another form may be lower. No barrier to forming the layer, or to its falling apart, was calculated. The energies leave out the entropy that a gas loses on binding, and any solvent, so they don't by themselves say which density forms. ", "face": {"name": "bare α-Al₂O₃(0001)", "made": "The slab was cut from the bulk crystal, with 4 Al–O₃–Al layers, of which the lowest is held. Its back is bare and relaxed. It keeps the lattice constants of r²SCAN+rVV10, and was relaxed again in each layer's own cell."}, "molecule": {"formula": "C₉H₁₈O₂", "smiles": "OC(=O)CCCCCCCC", "R": "octyl"}, "equation": "R–COOH → RCOO* + H*", "notation": "* marks what is on the face, and a negative energy is downhill from the clean face and the gas. The H* is on one of the face's anions. A tilt is from the face's normal, and the thickness runs from the clean face's highest atom to each molecule's highest, both other than H, and is averaged over the cell's molecules. The change of work function is that of the vacuum level over the face, against that under the slab. It leaves out band bending.", "layers": [{"molecules_per_nm²": 5.11, "area_per_molecule_Å²": 19.6, "molecules_in_the_cell": 1, "k_points": "4×4", "energy_of_the_equation_per_molecule_eV": {"rev-vdW-DF2": -2.74, "r²SCAN+rVV10": -2.87, "optB88-vdW": -3.15, "BEEF-vdW": -2.38}, "energy_per_area_in_rev-vdW-DF2_eV_per_nm²": -14.0, "tilt_of_each_tail_degrees": [29], "thickness_Å": 11.8, "gauche_bonds_within_the_cell's_tails": 0, "each_molecule's_bonds_to_the_face_Å": ["O–Al 1.79"], "packings_relaxed_with_the_potential": 222, "DFT's_other_packings_above_it_eV_per_molecule": [0.02, 0.09]}, {"molecules_per_nm²": 3.41, "area_per_molecule_Å²": 29.3, "molecules_in_the_cell": 2, "k_points": "3×3", "energy_of_the_equation_per_molecule_eV": {"rev-vdW-DF2": -2.86, "r²SCAN+rVV10": -2.94, "optB88-vdW": -3.26, "BEEF-vdW": -2.69}, "energy_per_area_in_rev-vdW-DF2_eV_per_nm²": -9.7, "tilt_of_each_tail_degrees": [53, 55], "thickness_Å": 9.0, "gauche_bonds_within_the_cell's_tails": 0, "each_molecule's_bonds_to_the_face_Å": ["O–Al 1.86, O–Al 1.86", "O–Al 1.81"], "packings_relaxed_with_the_potential": 475, "DFT's_other_packings_above_it_eV_per_molecule": [0.08, 0.12]}, {"molecules_per_nm²": 2.56, "area_per_molecule_Å²": 39.1, "molecules_in_the_cell": 1, "k_points": "2×4", "energy_of_the_equation_per_molecule_eV": {"rev-vdW-DF2": -2.75, "r²SCAN+rVV10": -2.78, "optB88-vdW": -3.16, "BEEF-vdW": -2.62}, "energy_per_area_in_rev-vdW-DF2_eV_per_nm²": -7.0, "tilt_of_each_tail_degrees": [63], "thickness_Å": 7.4, "gauche_bonds_within_the_cell's_tails": 0, "each_molecule's_bonds_to_the_face_Å": ["O–Al 1.87, O–Al 1.91"], "packings_relaxed_with_the_potential": 240, "DFT's_other_packings_above_it_eV_per_molecule": [0.01, 0.02, 0.12, 0.13, 0.13]}], "between_the_densities": {"molecules_per_nm²_with_the_lowest_energy_per_molecule": {"rev-vdW-DF2": 3.41, "r²SCAN+rVV10": 3.41, "optB88-vdW": 3.41, "BEEF-vdW": 3.41}, "one_density_is_within_0.05_eV_of_the_lowest_in_every_method": true, "energy_of_each_added_molecule_eV": {"from 2.56 to 3.41 per nm²": {"rev-vdW-DF2": -3.2, "r²SCAN+rVV10": -3.4, "optB88-vdW": -3.6, "BEEF-vdW": -2.9}, "from 3.41 to 5.11 per nm²": {"rev-vdW-DF2": -2.5, "r²SCAN+rVV10": -2.7, "optB88-vdW": -2.9, "BEEF-vdW": -1.7}}, "note": "An added molecule's energy is a small difference between two layers, which magnifies their errors several times."}, "structure_of_one_layer": {"molecules_per_nm²": 5.11, "cell_Å": [[4.491, -1.556, 0.0], [-0.898, 4.668, 0.0], [0.0, 0.0, 36.0]], "atoms_Å": ["Al 0.00 0.00 1.00 held", "O 2.92 -0.97 1.14 held", "O 3.87 1.45 1.14 held", "O 1.30 1.07 1.14 held", "Al 0.90 2.59 2.00 held", "Al 2.70 0.52 2.30", "O 0.62 4.05 3.31", "O -0.21 1.62 3.29", "O 2.30 2.11 3.30", "Al -0.00 0.00 4.18", "Al 0.90 2.59 4.64", "O -0.63 3.19 5.49", "O 1.09 0.96 5.52", "O 2.23 3.60 5.51", "Al 2.66 0.51 6.45", "Al 0.04 -0.07 6.78", "O 2.49 1.96 7.64", "O 1.58 -0.49 7.61", "O 4.15 -0.06 7.83", "Al 1.02 2.60 8.28", "O 2.09 4.67 10.14", "C 1.33 3.82 10.66", "O 1.00 2.71 10.07", "C 0.71 4.06 12.01", "C 1.40 5.12 12.86", "C 0.74 5.30 14.22", "C 1.43 6.34 15.09", "C 0.78 6.51 16.47", "C 1.49 7.53 17.36", "C 0.83 7.68 18.73", "C 1.55 8.66 19.66", "H -0.34 4.35 11.80", "H 0.65 3.09 12.54", "H 2.46 4.83 13.00", "H 1.41 6.07 12.30", "H 0.71 4.34 14.76", "H -0.32 5.60 14.08", "H 1.45 7.32 14.57", "H 2.49 6.05 15.23", "H -0.28 6.81 16.34", "H 0.75 5.53 16.98", "H 2.54 7.23 17.49", "H 1.52 8.51 16.86", "H -0.22 8.01 18.60", "H 0.77 6.69 19.22", "H 1.62 9.66 19.20", "H 2.58 8.32 19.86", "H 1.04 8.76 20.62", "H 3.60 -0.13 8.71"]}, "run_times": ["rev-vdW-DF2 relaxation of a molecule in VASP, with the learned potential PET-MAD-S choosing the steps, 2 runs (29 atoms): 282 to 550 s each on 32 vCPUs (AMD EPYC, Intel Xeon).", "single points of a molecule in VASP, in rev-vdW-DF2, optB88-vdW, BEEF-vdW (29 atoms): 417 s on 32 vCPUs (AMD EPYC).", "single points of a molecule in VASP, in r²SCAN+rVV10 (29 atoms): 352 s on 32 vCPUs (AMD EPYC).", "search over packings with the learned potential PET-MAD-S and D3, 14 runs (31 to 69 atoms): 130 to 655 s each on 16 vCPUs (AMD EPYC, Intel Xeon).", "rev-vdW-DF2 relaxation in VASP, with the learned potential PET-MAD-S choosing the steps, 7 runs (20 to 49 atoms): 394 to 1,114 s each on 16 vCPUs (AMD EPYC, Intel Xeon).", "single points in VASP, in rev-vdW-DF2, optB88-vdW, BEEF-vdW, 3 runs (20 to 49 atoms): 368 to 807 s each on 16 vCPUs (AMD EPYC, Intel Xeon).", "single points in VASP, in r²SCAN+rVV10, 6 runs (20 to 118 atoms): 371 to 1,074 s each on 32 vCPUs (AMD EPYC, Intel Xeon).", "single points in VASP, in rev-vdW-DF2, with spin (49 atoms): 389 s on 16 vCPUs (AMD EPYC).", "search over packings with the learned potential PET-MAD-S and D3, 6 runs (82 to 118 atoms): 853 to 2,136 s each on 32 vCPUs (AMD EPYC).", "rev-vdW-DF2 relaxation in VASP, with the learned potential PET-MAD-S choosing the steps, 12 runs (60 to 118 atoms): 398 to 1,358 s each on 32 vCPUs (AMD EPYC, Intel Xeon).", "single points in VASP, in rev-vdW-DF2, optB88-vdW, BEEF-vdW, 3 runs (60 to 118 atoms): 408 to 796 s each on 32 vCPUs (AMD EPYC, Intel Xeon).", "single points in VASP, in rev-vdW-DF2, with spin, 2 runs (69 to 118 atoms): 329 to 654 s each on 32 vCPUs (AMD EPYC, Intel Xeon)."]}